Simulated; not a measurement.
{"property": "how strain changes a point defect's energies", "host": "β-Ga2O3", "formula": "Ga2O3", "defect": "Li on a site of Ga paired with Ti on a site of Ga", "symbol": "Li_Ga–Ti_Ga", "method": "Plane-wave PAW DFT, in a supercell of 170 sites with one k-point away from Γ, Gaussian smearing of 0.01 eV and no symmetry, at 0 K and without vibrations, dispersion or spin–orbit coupling. Each charge starts from its own lowest site, structure and spin, which a search of many sites, rebonded shapes and random moves had found in r²SCAN and HSE06, without strain and with an older build. HSE06 relaxed the atoms to 0.005 eV/Å without strain, and to 0.01 at each strain of the series. DD-r²SCAN and r²SCAN each moved the atoms again, without strain. Each method has its own lattice and elastic constants, and its cutoff's middle is 510 eV in HSE06, 570 eV in DD-r²SCAN and 570 eV in r²SCAN. DD-r²SCAN is a dielectric-dependent global hybrid on r²SCAN, whose 26.5% of exact exchange is the inverse of r²SCAN's optical permittivity. G₀W₀ gives only the slope of the host's gap, on r²SCAN's orbitals and lattice and among 4×2×2 k-points, and warned that its gap or screening isn't converged. Each relaxed cell was searched for lower electronic states, with an open shell's net spin held. A strained one starts from the unstrained structure and magnetic order, so another form may come lower under strain. Dipoles come from the stress less the perfect supercell's, averaged over the defect's own symmetry. Charged formation energies have Kumagai and Oba's correction, with r²SCAN's static permittivity and its slope in the strain. Their dipoles take the band edge's own slope, in place of the program's estimated offset.", "known_error": "Against measurements, and as a share of their mean size, HSE06 missed the volumes of 12 dopants in Si, Ge, GaAs and diamond by 20% on average, the pressure shifts of 16 levels in Si, Ge, GaAs and InP by 19%, and the traceless dipoles of 6 defects in Si and diamond by 26%, with every clear sign right. Most of those levels' shifts are largely the band's own. No other host was checked, and so no oxide or nitride.", "definitions": "Strain and stress are positive in tension. The conventional cell's a lies along x and its b in the plane of x and y, and tensors are listed as xx, yy, zz, yz, xz and xy. The elastic dipole is minus the formation energy's slope in the strain, with the atoms' chemical potentials fixed. The relaxation volume is that energy's slope in the pressure, where 1 Å³ is 6.24 meV/GPa. It's the crystal's change of volume at a fixed number of sites. An atom's listed neighbours are only its nearest, and may leave out bonds that are over about a tenth longer. A charged defect's values depend on where its electrons go, and have the Fermi level tied to the valence band's top unless they name the conduction band. Where a strain splits either edge, dipoles and slopes take its mean, while the series takes the highest valence state and the lowest conduction one. Under biaxial strain the crystal is a film on the named plane with a free face, and under uniaxial stress a bar along the named direction with free sides, both by linear elasticity. The values hold only for the printed form and its copies under the host's symmetry. Any form on an unlike site or along an unlike bond wasn't strained, though it can lie close in energy and have slopes of the other sign.", "notes": ["By the search it can also take the charge +2, at which it wasn't strained.", "All the methods share a supercell and k-point that needn't have the host's symmetry. Where an unpaired electron has nearly equal orbitals to choose from, that can pick one or turn the dipole."], "host_crystal": {"space_group": "C2/m", "a_b_c_Å": {"HSE06": [12.279, 3.042, 5.808], "DD-r²SCAN": [12.163, 3.017, 5.77], "r²SCAN": [12.256, 3.04, 5.809]}, "β_in_HSE06_degrees": 103.8, "volume_per_atom_Å3": {"HSE06": 10.53, "DD-r²SCAN": 10.28, "r²SCAN": 10.51}, "bulk_modulus_GPa": {"HSE06": 181, "DD-r²SCAN": 197, "r²SCAN": 181}, "elastic_constants_in_HSE06_GPa": {"C11": 246, "C12": 127, "C13": 135, "C15": -19, "C22": 357, "C23": 81, "C25": 14, "C33": 358, "C35": 8, "C44": 52, "C46": 18, "C55": 76, "C66": 99}, "band_gap_eV": {"HSE06": 4.19, "DD-r²SCAN": 5.74, "r²SCAN": 3.02}, "gap_under_pressure_meV_per_GPa": {"HSE06": 46.3, "DD-r²SCAN": 44.7, "r²SCAN": 45.0, "G₀W₀": 53.8}, "dipole_to_add_per_unit_charge_for_the_conduction_band_in_HSE06_eV": [8.4, 7.8, 9.0, 0.0, -0.6, 0.0]}, "states": [{"charge": 1, "net_spin_μB": 2, "structure_in_HSE06": {"point_group_within_0.04_Å": "1", "in_words": "One Li has 4 O at 1.84 to 1.95 Å, and lies 0.18 Å from a site of Ga, which in the perfect crystal has 4 neighbours at a mean 1.84 Å. One Ti has 1 O at 1.75 Å and 5 O at 1.90 to 2.22 Å, and lies on a site of Ga, which in the perfect crystal has 6 neighbours at a mean 2.00 Å. The largest moments, in μB, are 0.77 on O and 0.75 on O.", "nearest_atoms_Å": ["Li -0.01 0.73 1.45", "Ti 0.01 -0.73 -1.45", "O -0.26 0.68 -0.44", "O -1.29 0.72 2.77", "O -0.26 -2.27 -0.37", "O 1.94 -0.80 -1.19", "O 1.13 2.26 1.79", "O 1.13 -0.81 1.81", "O -1.86 -0.81 -2.21", "O 0.19 0.69 -2.99", "O 0.18 -2.33 -2.97"]}, "Bader_charges_and_volumes_in_HSE06": "Li +0.89 e and 2.9 Å³; Ti +2.41 e and 6.9 Å³; the perfect host's Ga +2.01 e and 7.7 Å³; the perfect host's O -1.34 e and 12.4 Å³", "elastic_dipole_eV": {"HSE06": [9.3, 4.0, 0.2, 0.2, 0.7, 0.1], "r²SCAN": [8.5, 4.1, -0.4, 0.2, 1.0, 0.1]}, "relaxation_volume_Å3": {"HSE06": 4.7, "DD-r²SCAN": 4.8, "r²SCAN": 4.3}, "relaxation_volume_with_the_Fermi_level_at_the_conduction_band_Å3": {"HSE06": 12.1, "DD-r²SCAN": 12.0, "r²SCAN": 11.5}, "slopes_of_the_formation_energy": {"meV_per_%_of_biaxial_strain": {"(0 0 1)": {"HSE06": -132, "DD-r²SCAN": -121, "r²SCAN": -130}}, "meV_per_%_of_strain_under_uniaxial_stress": {"[1 0 0]": {"HSE06": -83, "DD-r²SCAN": -78, "r²SCAN": -79}}}}, {"charge": 0, "net_spin_μB": 1, "structure_in_HSE06": {"point_group_within_0.04_Å": "1", "in_words": "One Li has 4 O at 1.83 to 1.96 Å, and lies on a site of Ga, which in the perfect crystal has 4 neighbours at a mean 1.84 Å. One Ti has 6 O at 1.75 to 2.22 Å, and lies 0.15 Å from a site of Ga, which in the perfect crystal has 6 neighbours at a mean 2.00 Å. The largest moments, in μB, are 0.78 on O.", "nearest_atoms_Å": ["Li 0.03 -0.69 1.44", "Ti -0.03 0.69 -1.45", "O -0.33 -0.73 -0.48", "O 1.14 0.75 1.65", "O -1.33 -0.77 2.74", "O -0.33 2.23 -0.40", "O 1.90 0.75 -1.26", "O 1.08 -2.31 1.74", "O -1.91 0.75 -2.24", "O 0.14 -0.76 -3.01", "O 0.14 2.28 -2.99"]}, "Bader_charges_and_volumes_in_HSE06": "Li +0.89 e and 2.9 Å³; Ti +2.40 e and 7.0 Å³", "elastic_dipole_eV": {"HSE06": [5.4, 2.0, 1.1, -0.4, 0.0, 0.0], "DD-r²SCAN": [5.7, 2.1, 1.9, 0.1, 0.0], "r²SCAN": [5.3, 2.2, 0.4, -0.3, 0.3, 0.0]}, "relaxation_volume_Å3": {"HSE06": 2.9, "DD-r²SCAN": 2.9, "r²SCAN": 2.7}, "slopes_of_the_formation_energy": {"meV_per_%_of_biaxial_strain": {"(0 0 1)": {"HSE06": -68, "DD-r²SCAN": -66, "r²SCAN": -72}}, "meV_per_%_of_strain_under_uniaxial_stress": {"[1 0 0]": {"HSE06": -45, "DD-r²SCAN": -45, "r²SCAN": -46}}}}, {"charge": -1, "net_spin_μB": 0, "structure_in_HSE06": {"point_group_within_0.1_Å": "1", "in_words": "One Ti has 1 O at 1.76 Å, 4 O at 1.94 to 2.03 Å and 1 O at 2.22 Å, and lies on a site of Ga, which in the perfect crystal has 6 neighbours at a mean 2.00 Å. One Li has 5 O at 1.97 to 2.24 Å, and lies on a site of Ga, which in the perfect crystal has 6 neighbours at a mean 2.00 Å.", "nearest_atoms_Å": ["Ti 0.01 1.53 -0.01", "Li -0.01 -1.53 0.01", "O 0.38 0.30 -1.22", "O -0.15 0.31 1.49", "O -1.92 1.62 -0.30", "O -1.94 -1.40 -0.33", "O 0.46 -3.03 -1.18", "O 0.29 3.14 -1.12", "O 1.91 1.68 0.68", "O 1.94 -1.38 0.80", "O -0.14 -3.06 1.49", "O -0.16 3.20 1.44"]}, "Bader_charges_and_volumes_in_HSE06": "Ti +2.42 e and 6.8 Å³; Li +0.90 e and 3.0 Å³", "elastic_dipole_eV": {"HSE06": [4.2, 4.1, 4.4, 0.3, -0.1, 0.1], "DD-r²SCAN": [4.5, 4.5, 4.9, 0.1], "r²SCAN": [4.4, 3.9, 4.4, 0.3, 0.0, 0.2]}, "relaxation_volume_Å3": {"HSE06": 3.8, "DD-r²SCAN": 3.7, "r²SCAN": 3.8}, "relaxation_volume_with_the_Fermi_level_at_the_conduction_band_Å3": {"HSE06": -3.6, "DD-r²SCAN": -3.4, "r²SCAN": -3.5}, "slopes_of_the_formation_energy": {"meV_per_%_of_biaxial_strain": {"(0 0 1)": {"HSE06": -57, "DD-r²SCAN": -59, "r²SCAN": -56}}, "meV_per_%_of_strain_under_uniaxial_stress": {"[1 0 0]": {"HSE06": -16, "DD-r²SCAN": -15, "r²SCAN": -18}}}}], "levels": [{"transition": "(+1/0)", "above_the_valence_band_eV": {"HSE06": 1.02, "DD-r²SCAN": 1.76, "r²SCAN": 0.27}, "growth_of_its_distance_from_the_valence_band_meV_per_GPa": {"HSE06": -11, "DD-r²SCAN": -12, "r²SCAN": -10}, "growth_of_its_distance_from_the_conduction_band_meV_per_GPa": {"HSE06": 58, "DD-r²SCAN": 56, "r²SCAN": 55}}, {"transition": "(0/-1)", "notes": ["These charges' lowest forms are different centres, on unlike sites, along unlike axes or with their parts exchanged. So this level and its shifts hold only if the defect can move from one to the other."], "above_the_valence_band_eV": {"HSE06": 1.18, "DD-r²SCAN": 1.96, "r²SCAN": 0.44}, "growth_of_its_distance_from_the_valence_band_meV_per_GPa": {"HSE06": 6, "DD-r²SCAN": 5, "r²SCAN": 6}, "growth_of_its_distance_from_the_conduction_band_meV_per_GPa": {"HSE06": 41, "DD-r²SCAN": 40, "r²SCAN": 39}}], "agreement_of_the_methods": "Each of the defect's volumes and slopes has 3 methods. Of the 15 that aren't close to zero, they agree on every sign, and their range is a median 6% of the largest size. They agree on the order of the charges' volumes.", "series_in_HSE06": {"hydrostatic_pressure": {"volume_change_%": [-1.5, 0.0, 1.5], "pressure_GPa": [2.8, 0.0, -2.63], "band_gap_eV": [4.316, 4.19, 4.065], "charge_+1": {"change_in_formation_energy_meV": [76, 0, -81], "the_same_at_the_conduction_band_meV": [202, 0, -207], "mean_distance_from_Li_to_its_4_nearest_O_Å": [1.891, 1.909, 1.928], "mean_distance_from_Ti_to_its_3_nearest_O_Å": [1.861, 1.866, 1.871]}, "charge_0": {"change_in_formation_energy_meV": [45, 0, -52], "mean_distance_from_Li_to_its_4_nearest_O_Å": [1.89, 1.908, 1.927], "mean_distance_from_Ti_to_its_3_nearest_O_Å": [1.855, 1.859, 1.864]}, "charge_-1": {"change_in_formation_energy_meV": [60, 0, -68], "mean_distance_from_Ti_to_its_4_nearest_O_Å": [1.901, 1.907, 1.913], "mean_distance_from_Li_to_its_4_nearest_O_Å": [2.027, 2.044, 2.061]}, "(+1/0)_above_the_valence_band_eV": [0.989, 1.02, 1.05], "(0/-1)_between_different_centres_above_the_valence_band_eV": [1.198, 1.182, 1.166]}, "biaxial_strain_on_(0 0 1)": {"strain_%": [-2.0, -1.0, 0.0, 1.0, 2.0], "stress_GPa": [-7.17, -3.62, 0.0, 3.62, 7.17], "volume_change_per_unit_strain": 1.39, "band_gap_eV": [4.386, 4.293, 4.19, 4.038, 3.861], "rise_of_the_valence_top_beyond_its_mean_slope_meV": [-2, -1, 0, 41, 98], "charge_+1": {"change_in_formation_energy_meV": [202, 118, 0, -101, -207], "the_same_at_the_conduction_band_meV": [398, 220, 0, -253, -536], "mean_distance_from_Li_to_its_4_nearest_O_Å": [1.883, 1.895, 1.909, 1.925, 1.943], "mean_distance_from_Ti_to_its_3_nearest_O_Å": [1.857, 1.862, 1.866, 1.871, 1.877]}, "charge_0": {"change_in_formation_energy_meV": [95, 58, 0, -76, -170], "mean_distance_from_Li_to_its_4_nearest_O_Å": [1.879, 1.893, 1.908, 1.925, 1.943], "mean_distance_from_Ti_to_its_3_nearest_O_Å": [1.849, 1.854, 1.859, 1.865, 1.871]}, "charge_-1": {"change_in_formation_energy_meV": [80, 49, 0, -107, -247], "mean_distance_from_Ti_to_its_4_nearest_O_Å": [1.897, 1.902, 1.907, 1.912, 1.917], "mean_distance_from_Li_to_its_4_nearest_O_Å": [2.014, 2.028, 2.044, 2.06, 2.077]}, "(+1/0)_above_the_valence_band_eV": [0.914, 0.961, 1.02, 1.045, 1.058], "(0/-1)_between_different_centres_above_the_valence_band_eV": [1.168, 1.174, 1.182, 1.152, 1.105]}, "uniaxial_stress_along_[1 0 0]": {"strain_%": [-1.0, 0.0, 1.0], "stress_GPa": [-1.6, 0.0, 1.59], "volume_change_per_unit_strain": 0.39, "band_gap_eV": [4.221, 4.19, 4.157], "charge_+1": {"change_in_formation_energy_meV": [81, 0, -82], "the_same_at_the_conduction_band_meV": [112, 0, -115], "mean_distance_from_Li_to_its_4_nearest_O_Å": [1.906, 1.909, 1.912], "mean_distance_from_Ti_to_its_3_nearest_O_Å": [1.865, 1.866, 1.867]}, "charge_0": {"change_in_formation_energy_meV": [44, 0, -46], "mean_distance_from_Li_to_its_4_nearest_O_Å": [1.905, 1.908, 1.912], "mean_distance_from_Ti_to_its_3_nearest_O_Å": [1.858, 1.859, 1.86]}, "charge_-1": {"change_in_formation_energy_meV": [15, 0, -20], "mean_distance_from_Ti_to_its_4_nearest_O_Å": [1.906, 1.907, 1.907], "mean_distance_from_Li_to_its_4_nearest_O_Å": [2.035, 2.044, 2.054]}, "(+1/0)_above_the_valence_band_eV": [0.984, 1.02, 1.057], "(0/-1)_between_different_centres_above_the_valence_band_eV": [1.154, 1.182, 1.209]}}, "run_times": ["HSE06 relaxation and search for lower states of the perfect supercell, in the DFT code (170 atoms): 29 s on one H200.", "HSE06 relaxation and search for lower states, in the DFT code, 3 runs (170 atoms): 33 to 41 s each on one H100.", "HSE06 relaxations and searches for lower states under strain of the perfect supercell, in the DFT code, 2 runs (170 atoms): 53 to 57 s each on one H200.", "HSE06 relaxations and searches for lower states under strain of the perfect supercell, in the DFT code (170 atoms): 91 s on one H100.", "HSE06 relaxations and searches for lower states under strain, in the DFT code, 3 runs (170 atoms): 205 to 248 s each on one H100.", "DD-r²SCAN relaxation and search for lower states of the perfect supercell, in the DFT code (170 atoms): 42 s on one H200.", "DD-r²SCAN relaxation and search for lower states, in the DFT code, 3 runs (170 atoms): 45 to 60 s each on one H100.", "r²SCAN relaxation and search for lower states of the perfect supercell, in the DFT code (170 atoms): 139 s on 8 vCPUs (AMD EPYC).", "r²SCAN relaxation and search for lower states, in the DFT code, 3 runs (170 atoms): 268 to 612 s each on 8 vCPUs (AMD EPYC, AMD EPYC 9755)."]}